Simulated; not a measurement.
{"property": "local vibrational modes of a defect", "host": "rhombohedral LaAlO₃", "formula": "LaAlO3", "defect": "Sr on a site of La paired with an interstitial H", "symbol": "Sr_La–H_i", "charge": "0", "space_group_of_the_host": "R-3c", "series": ["Local modes of an interstitial H paired with another defect, in rhombohedral LaAlO₃", "Local modes of Sr_La–H_i in rhombohedral LaAlO₃, by charge", "Local modes of Sr_La–H_i(0) across hosts"], "method": "Every value is calculated by DFT, and not measured, in the plane-wave PAW program VASP 6.6.1, and is in the meta-GGA r²SCAN unless it's under another method's name. The cell has 80 sites, on the lattice of r²SCAN in our DFT code, with one mean-value k-point, a cutoff of 500 eV and the PAW files Al, H_GW, La_GW, O_GW_new and Sr_sv_GW. Each run began with a rough one in PBEsol. The form and spin that it starts from were the lowest at this charge in HSE06, in a search of many sites, shapes and spins in our DFT code, on an earlier build, in which this charge is stable for some Fermi levels. That leaves out states whose carrier spreads into the host's bands. Such a search misses a lower form in about 4% of cases. r²SCAN relaxed that start, and moved the light atom (H#1) by ±0.02 Å along three axes. The other force constants began as the perfect supercell's in r²SCAN, with guessed springs for new bonds. Those that a local mode needs were then calculated, by further moves along it, until at least 95% of it lay along calculated moves. That analysis is by our own code. To compare methods, the screened hybrid HSE06 and the GGAs PBEsol and RPBE were each set to relax the defect in that cell, and to move it there along the highest of those modes, up to three (only the highest of a degenerate set), allowing for a small change in their shape. All keep that one lattice. Each method's own would change its values. A stretch's anharmonic levels solve Schrödinger's equation on r²SCAN's curve along that mode alone. That leaves out its coupling to bends, rotation and the neighbours' own motion, which matters most for H between two atoms or in a strong hydrogen bond. There is no dispersion term, spin–orbit coupling, temperature or zero-point expansion of the lattice.", "lab_check": "For modes of H, r²SCAN passed a check against 43 measured lines, mostly stretches, in Si, Ge, III–V and II–VI compounds and oxides. Taking the anharmonic fundamental where one is given, it was 3.3% off on average and 12% at worst, and its changes between defects in one host were 15% off, with the right sign in all 61 that were over 3%. Ten of those stretches have only a harmonic value, which was 5% too high on average. With the same anharmonic shifts, HSE06 was about 4% off (mostly too high), PBEsol 6% (mostly too low) and RPBE 3%. Over both H and heavier atoms, 45 isotope shifts were 4.6% off. Most of the measured lines were read in abstracts, reviews and tables, and no mode in a gap of the host's bands was among them.", "known_error": "In 95 defects in oxides, nitrides and other crystals with wide gaps, a cell of about twice this size changed local modes by 0.5% on average and 2.6% at most, but for one that relaxed otherwise. A 2×2×2 k-mesh changed those of about 120 defects by 0.2% on average and 3% at most. Harder PAW files at 950 eV changed 115 defects' modes by 0.5% on average and 7% at most. Moving every atom changed three defects' by at most 0.2%. A mode near a band's edge can count as local in one cell and not in another, and one can be missed if it's weakly localised, above all in a gap, or if it lies mostly on a displaced neighbour. Under 1,000 cm⁻¹ HSE06's values, which come from its forces, are now and then rough. ", "definitions": "A local mode here lies outside the perfect crystal's phonon bands (over 1% above their top, or in a gap and 2.5% clear of them), and has at least 30% of its kinetic energy on the light atoms and their neighbours. The defect's other atoms may have modes of their own, which are given apart, and only where they were calculated and lie over 2% above the bands. The point group is that of the atoms within about 3 Å of the defect, to 0.05 Å. Modes that it makes degenerate are given as one, at their mean, since the cell's shape and its k-points can split them, and can lower the point group too. Wavenumbers are harmonic unless they're called anharmonic, and are for each element's commonest isotope. Whether a mode shows in infrared absorption or Raman scattering isn't calculated. A light atom's force constants and own wavenumbers are with every other atom held, along its three principal axes, and aren't lines of a spectrum. Its quartiles are those of the wavenumbers among which its kinetic energy along that axis is shared once all atoms move. Inside the host's bands these are rough, since they rest mostly on the perfect crystal's force constants, and are no sharp lines. A small v is a vacancy.", "notes": ["In its shape's description a list of an atom's neighbours stops at twelve, so more can lie within its range of lengths."], "structure_in_r²SCAN": {"shape": "One Sr lies on a 12-fold site of La, with 1 H at 2.27 Å and 11 O at 2.52 to 2.94 Å. One H lies between the sites, with 1 O at 0.98 Å. Those two atoms are 2.27 Å apart.", "point_group": "C1", "atoms_Å": {"H#1": "0.000 0.000 0.000", "O#2": "0.676 -0.146 0.698", "Sr#3": "-2.189 -0.048 0.585", "La#4": "0.697 1.575 -1.728", "O#5": "-0.660 -0.674 -1.442"}, "largest_force_left_eV/Å": 0.01}, "electrons_in_r²SCAN": {"net_spin_μB": 0, "least_gap_within_one_spin_at_the_k_point_eV": 4.84, "energies_of_other_net_spins_above_it_unrelaxed_eV": {"2 μB": 4.85}}, "top_of_the_host's_phonon_bands_in_r²SCAN": "767 cm⁻¹, from the force constants of a perfect cell of 160 sites. Those lack the long-range field of the longest longitudinal optical waves, which may lie higher, or in a gap. Without that field a gap among the optical bands can also close, and a mode in it then isn't listed.", "local_modes": [{"r²SCAN_wavenumber_cm⁻¹": 3270, "degeneracy": 1, "lies": "327% above the host's phonon bands", "motion": "It mainly stretches O#2–H#1.", "shares_of_its_kinetic_energy": {"H#1": 0.94, "O#2": 0.06}, "moves_for_a_longest_of_1": {"H#1": "-0.72 0.23 -0.65", "O#2": "0.04 -0.01 0.04"}, "changes_of_bonds_with_those_moves": {"H#1–O#2": 1.06, "H#1–Sr#3": -0.52, "H#1–La#4": -0.41}, "direction_of_H#1's_move": "49° from the c axis", "isotopes_in_r²SCAN": [{"change": "D in place of H at H#1", "wavenumber_cm⁻¹": 2384, "shift_cm⁻¹": -886.5, "ratio_of_H's_to_D's": 1.372}, {"change": "¹⁸O in place of ¹⁶O at O#2", "wavenumber_cm⁻¹": 3259, "shift_cm⁻¹": -11.0}], "anharmonic_in_r²SCAN": {"fundamental_cm⁻¹": "not given, as the stretch pulls on the neighbours too hard for one coordinate to describe it, which makes its harmonic value rough too", "change_in_O#2–H#1_in_Å_and_energy_in_eV": ["-0.264 2.911", "-0.132 0.475", "0.000 0.000", "0.132 0.232", "0.264 0.662", "0.396 1.072", "0.528 1.390"]}, "by_method_cm⁻¹": {"r²SCAN": 3270, "HSE06": 3382, "PBEsol": 2968, "RPBE": 3175}, "methods'_range_as_%_of_their_mean": 12.9}, {"r²SCAN_wavenumber_cm⁻¹": 1144, "degeneracy": 1, "lies": "49% above the host's phonon bands", "motion": "H#1 moves across its bond to O#2: a bend, or wag.", "shares_of_its_kinetic_energy": {"H#1": 0.97}, "moves_for_a_longest_of_1": {"H#1": "0.70 0.18 -0.69"}, "changes_of_bonds_with_those_moves": {"H#1–Sr#3": 0.87, "H#1–La#4": -0.81}, "direction_of_H#1's_move": "47° from the c axis", "isotopes_in_r²SCAN": [{"change": "D in place of H at H#1", "wavenumber_cm⁻¹": 830, "shift_cm⁻¹": -314.6, "ratio_of_H's_to_D's": 1.379}], "by_method_cm⁻¹": {"r²SCAN": 1144, "HSE06": 1138, "PBEsol": 1156, "RPBE": 1123}, "methods'_range_as_%_of_their_mean": 2.9}, {"r²SCAN_wavenumber_cm⁻¹": 1045, "degeneracy": 1, "lies": "36% above the host's phonon bands", "motion": "H#1 moves across its bond to O#2: a bend, or wag.", "shares_of_its_kinetic_energy": {"H#1": 0.89, "O#2": 0.02}, "moves_for_a_longest_of_1": {"H#1": "-0.04 -0.97 -0.26"}, "changes_of_bonds_with_those_moves": {"H#1–La#4": 0.45}, "direction_of_H#1's_move": "75° from the c axis", "isotopes_in_r²SCAN": [{"change": "D in place of H at H#1", "no_value": "It then mixes with other modes, or no longer counts as local."}], "by_method_cm⁻¹": {"r²SCAN": 1045, "HSE06": 1022, "PBEsol": 1056, "RPBE": 998}, "methods'_range_as_%_of_their_mean": 5.6}], "light_atoms_in_r²SCAN": [{"atom": "H#1", "neighbours_Å": {"O#2": 0.983, "Sr#3": 2.266, "La#4": 2.44}, "nearest_N_O_or_F_that_it_faces": "O#5, at 1.72 Å from it and 2.58 Å from O#2, with an angle of 143° at the H", "principal_axes": [{"axis": "-0.72 0.23 -0.65", "force_constant_eV/Å²": 37.2, "own_wavenumber_cm⁻¹": 3170, "quartiles_cm⁻¹": [3270, 3270, 3270]}, {"axis": "0.69 0.25 -0.68", "force_constant_eV/Å²": 4.73, "own_wavenumber_cm⁻¹": 1130, "quartiles_cm⁻¹": [1140, 1140, 1140]}, {"axis": "-0.01 0.94 0.34", "force_constant_eV/Å²": 3.66, "own_wavenumber_cm⁻¹": 994, "quartiles_cm⁻¹": [1040, 1040, 1040]}], "harmonic_zero_point_energy_saved_by_D_meV": 93}], "bonds_by_method_Å": {"H#1–O#2": {"r²SCAN": 0.983, "HSE06": 0.977, "PBEsol": 1.009, "RPBE": 0.991}, "H#1···O#5": {"r²SCAN": 1.724, "HSE06": 1.735, "PBEsol": 1.674, "RPBE": 1.729}}, "host_crystal": {"primitive_cell_Å": ["-2.6844 1.5498 4.3704", "-2.6844 -1.5498 -4.3704", "0.0000 -3.0997 4.3704"], "supercell_matrices": {"80 sites": [[0, 0, 2], [2, 0, 0], [0, 2, 0]]}}, "run_times": ["r²SCAN relaxation, force constants and local modes, in VASP, in the small cell (81 atoms): 5,970 s on 16 vCPUs (AMD EPYC).", "HSE06 relaxation and displacements, in VASP, in the small cell (81 atoms): 6,037 s on 32 vCPUs (AMD EPYC).", "PBEsol relaxation and displacements, in VASP, in the small cell (81 atoms): 1,432 s on 16 vCPUs (AMD EPYC).", "RPBE relaxation and displacements, in VASP, in the small cell (81 atoms): 1,303 s on 16 vCPUs (AMD EPYC).", "r²SCAN single point at another spin, in VASP, in the small cell (81 atoms): 437 s on 16 vCPUs (AMD EPYC)."]}